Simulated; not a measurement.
{"series": "Paramagnetic defects on a site of Si in β-Si₃N₄, at the charge +2", "what_changes": "what is there (a small v is a vacancy)", "about": "These values are gathered from the members' own records, and the series may have further members that aren't given here. A pair of members is compared in the methods that have both. The methods disagree on it if two put it in opposite orders, each by more than any stated margin, and it's otherwise too close to tell if one is within that margin. Signs are counted likewise. A percentage is null where the mean size is within the margin. Agreement between methods doesn't show that they're right.", "quantities": [{"quantity": "the principal hyperfine coupling of ¹⁴N, for the shell and along the axis where it's largest in HSE06, in MHz", "methods_and_checks": ["These are calculated by DFT in VASP, in HSE06, a dielectric-dependent PBE0, r²SCAN and PBEsol, all at HSE06's static structure, with no spin–orbit coupling. Even in the hybrids, a small isotropic part can be off by tens of per cent or more for that reason, as each record's tests on radicals show. Each cell has one k-point. For the same spin density a coupling goes as 1/S. Against measured couplings, HSE06's median error in size was 7% for nuclei other than transition-metal guests' own, which passed our check, and 39% for those, which missed it: d³ and d⁵ ions were too small, and the d⁷ and d⁸ ions of Co, Ni and Cu too large."], "members": [{"member": "N_Si, S = 1/2", "HSE06": 99.0, "DD-PBE0": 98.9, "r²SCAN": 121.0, "PBEsol": 79.8}, {"member": "Os_Si, S = 1", "note": "another state is close; the PAW file's error in its metal's a is large", "HSE06": 14.8, "DD-PBE0": 14.6, "r²SCAN": 17.3, "PBEsol": 10.5}, {"member": "Re_Si, S = 1/2", "HSE06": 23.4, "DD-PBE0": 23.2, "r²SCAN": 26.9, "PBEsol": 18.4}, {"member": "Tc_Si, S = 1/2", "HSE06": 28.2, "DD-PBE0": 28.1, "r²SCAN": 31.4, "PBEsol": 22.1}], "agreement": {"margin": 1.0, "all methods": {"on_each_member's_sign": {"agree": 4, "disagree": 0}, "on_each_pair's_order": {"agree": 6, "disagree": 0}}, "DD-PBE0 against HSE06": {"on_each_member's_sign": {"agree": 4, "disagree": 0}, "on_each_pair's_order": {"agree": 6, "disagree": 0}, "mean_difference": -0.15, "mean_absolute_difference_as_percent_of_the_mean_size": 0.4, "mean_absolute_difference_in_changes_between_members_as_percent_of_their_mean_size": 0.2}, "r²SCAN against HSE06": {"on_each_member's_sign": {"agree": 4, "disagree": 0}, "on_each_pair's_order": {"agree": 6, "disagree": 0}, "mean_difference": 7.8, "mean_absolute_difference_as_percent_of_the_mean_size": 18.9, "mean_absolute_difference_in_changes_between_members_as_percent_of_their_mean_size": 22.8}, "PBEsol against HSE06": {"on_each_member's_sign": {"agree": 4, "disagree": 0}, "on_each_pair's_order": {"agree": 6, "disagree": 0}, "mean_difference": -8.65, "mean_absolute_difference_as_percent_of_the_mean_size": 20.9, "mean_absolute_difference_in_changes_between_members_as_percent_of_their_mean_size": 17.8}}}, {"quantity": "the principal hyperfine coupling of ²⁹Si, for the shell and along the axis where it's largest in HSE06, in MHz", "methods_and_checks": ["These are calculated by DFT in VASP, in HSE06, a dielectric-dependent PBE0, r²SCAN and PBEsol, all at HSE06's static structure, with no spin–orbit coupling. Even in the hybrids, a small isotropic part can be off by tens of per cent or more for that reason, as each record's tests on radicals show. Each cell has one k-point. For the same spin density a coupling goes as 1/S. Against measured couplings, HSE06's median error in size was 7% for nuclei other than transition-metal guests' own, which passed our check, and 39% for those, which missed it: d³ and d⁵ ions were too small, and the d⁷ and d⁸ ions of Co, Ni and Cu too large."], "members": [{"member": "N_Si, S = 1/2", "HSE06": 33.3, "DD-PBE0": 33.2, "r²SCAN": 33.6, "PBEsol": 27.2}, {"member": "Os_Si, S = 1", "note": "another state is close; the PAW file's error in its metal's a is large", "HSE06": -16.6, "DD-PBE0": -16.7, "r²SCAN": -18.2, "PBEsol": -18.2}, {"member": "Re_Si, S = 1/2", "HSE06": -40.8, "DD-PBE0": -41.1, "r²SCAN": -44.7, "PBEsol": -45.3}, {"member": "Tc_Si, S = 1/2", "HSE06": -31.9, "DD-PBE0": -32.1, "r²SCAN": -36.4, "PBEsol": -36.2}], "agreement": {"margin": 1.0, "all methods": {"on_each_member's_sign": {"agree": 4, "disagree": 0}, "on_each_pair's_order": {"agree": 6, "disagree": 0}}, "DD-PBE0 against HSE06": {"on_each_member's_sign": {"agree": 4, "disagree": 0}, "on_each_pair's_order": {"agree": 6, "disagree": 0}, "mean_difference": -0.175, "mean_absolute_difference_as_percent_of_the_mean_size": 0.6, "mean_absolute_difference_in_changes_between_members_as_percent_of_their_mean_size": 0.3}, "r²SCAN against HSE06": {"on_each_member's_sign": {"agree": 4, "disagree": 0}, "on_each_pair's_order": {"agree": 6, "disagree": 0}, "mean_difference": -2.42, "mean_absolute_difference_as_percent_of_the_mean_size": 8.4, "mean_absolute_difference_in_changes_between_members_as_percent_of_their_mean_size": 7.0}, "PBEsol against HSE06": {"on_each_member's_sign": {"agree": 4, "disagree": 0}, "on_each_pair's_order": {"agree": 6, "disagree": 0}, "mean_difference": -4.12, "mean_absolute_difference_as_percent_of_the_mean_size": 13.5, "mean_absolute_difference_in_changes_between_members_as_percent_of_their_mean_size": 5.8}}}]}